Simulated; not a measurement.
{"series": "Reactions of Ta(N(CH3)2)5 in the gas: exchange at Ta–N(CH3)2", "what_changes": "the other molecule", "about": "These values are gathered from the members' own records, and the series may have further members that aren't given here. A pair of members is compared in the methods that have both. The methods disagree on it if two put it in opposite orders, each by more than any stated margin, and it's otherwise too close to tell if one is within that margin. Signs are counted likewise. A percentage is null where the mean size is within the margin. Agreement between methods doesn't show that they're right.", "quantities": [{"quantity": "the reaction's enthalpy at 298 K, in kJ/mol", "methods_and_checks": ["Single points in def2-TZVPD in PySCF, on ωB97X-D3(BJ) structures (or in a few cases ωB97X-V's) that the learned potential OrbMol-v2 proposed, with harmonic thermal terms. Each is one reaction of free molecules in the gas, which was listed by rule, and the pair may react faster in another way. Against measurements on small molecules, ωB97M-V missed three of our five marks. Its reaction enthalpies are off by 7 kJ/mol on average (8%) in 27 cases with no transition metal, which passed, and by 20 (24%) in 14 with one, which missed. Its 16 rates of abstraction are off threefold on average, which passed. Its 12 other rates are off twentyfold, and their changes between like cases by 106%, which missed. The worst are its only two of transition metals: Ti(NMe2)4 with NH3 is ten million times too slow, for no known reason, and Fe(CO)4 with H2, which changes spin, 20,000 times too fast. Its 20 activation energies are off by 7 kJ/mol (42%), which missed. In that order CCSD(T), which lacks that Ti case, is off by 6%, 16%, elevenfold, eightfold and 21%. Four more cases have no calculated rate. Nearly all the rates are of silanes and germanes, and none is of Mo, W, Ru, Rh or Ir, nor of an exchange between centres, a silylation, an addition to an oxo or a transfer of O."], "members": [{"member": "Ta(N(CH3)2)5 + Al(CH3)3 → Ta(N(CH3)2)4(CH3) + Al(N(CH3)2)(CH3)2", "ωB97M-V": -5.3, "PW6B95-D3(BJ)": -1.4, "PBE0-D3(BJ)": -5.7, "r²SCAN-D4": -5.6}, {"member": "Ta(N(CH3)2)5 + AlH(CH3)2 → TaH(N(CH3)2)4 + Al(N(CH3)2)(CH3)2", "note": "Its own record has doubts.", "ωB97M-V": -30.6, "PW6B95-D3(BJ)": -25.7, "PBE0-D3(BJ)": -32.8, "r²SCAN-D4": -31.4}, {"member": "Ta(N(CH3)2)5 + AlH3 → TaH(N(CH3)2)4 + AlH2(N(CH3)2)", "ωB97M-V": -33.0, "PW6B95-D3(BJ)": -29.1, "PBE0-D3(BJ)": -36.2, "r²SCAN-D4": -35.4}, {"member": "Ta(N(CH3)2)5 + BH3 → TaH(N(CH3)2)4 + BH2N(CH3)2", "note": "Its own record has doubts.", "ωB97M-V": -102.4, "PW6B95-D3(BJ)": -101.5, "PBE0-D3(BJ)": -109.2, "r²SCAN-D4": -103.4}, {"member": "Ta(N(CH3)2)5 + CH3CH(CH3)OH → Ta(CH3CH(CH3)O)(N(CH3)2)4 + HN(CH3)2", "note": "Its own record has doubts.", "ωB97M-V": -68.0, "PW6B95-D3(BJ)": -63.9, "PBE0-D3(BJ)": -64.2, "r²SCAN-D4": -66.6}, {"member": "Ta(N(CH3)2)5 + CH3OH → Ta(N(CH3)2)4(CH3O) + HN(CH3)2", "note": "Its own record has doubts.", "ωB97M-V": -62.7, "PW6B95-D3(BJ)": -56.8, "PBE0-D3(BJ)": -59.0, "r²SCAN-D4": -63.6}, {"member": "Ta(N(CH3)2)5 + H2O2 → Ta(N(CH3)2)4(OOH) + HN(CH3)2", "note": "Its own record has doubts.", "ωB97M-V": -73.1, "PW6B95-D3(BJ)": -69.4, "PBE0-D3(BJ)": -69.4, "r²SCAN-D4": -82.2}, {"member": "Ta(N(CH3)2)5 + HCOOH → Ta(N(CH3)2)4(HCOO) + HN(CH3)2", "ωB97M-V": -100.4, "PW6B95-D3(BJ)": -96.5, "PBE0-D3(BJ)": -92.0, "r²SCAN-D4": -103.9}, {"member": "Ta(N(CH3)2)5 + HCl → Ta(N(CH3)2)4Cl + HN(CH3)2", "ωB97M-V": -93.6, "PW6B95-D3(BJ)": -94.4, "PBE0-D3(BJ)": -101.3, "r²SCAN-D4": -98.0}, {"member": "Ta(N(CH3)2)5 + HI → Ta(N(CH3)2)4I + HN(CH3)2", "ωB97M-V": -88.9, "PW6B95-D3(BJ)": -93.7, "PBE0-D3(BJ)": -103.3, "r²SCAN-D4": -91.2}, {"member": "Ta(N(CH3)2)5 + N2H4 → Ta(N(CH3)2)4(NH2NH) + HN(CH3)2", "ωB97M-V": -20.2, "PW6B95-D3(BJ)": -16.5, "PBE0-D3(BJ)": -20.5, "r²SCAN-D4": -22.8}, {"member": "Ta(N(CH3)2)5 + Si2H6 → Ta(N(CH3)2)4(SiH3) + SiH3N(CH3)2", "ωB97M-V": 13.4, "PW6B95-D3(BJ)": 17.1, "PBE0-D3(BJ)": 14.8, "r²SCAN-D4": 21.9}, {"member": "Ta(N(CH3)2)5 + Si2H6 → TaH(N(CH3)2)4 + CH3N(CH3)SiH2SiH3", "ωB97M-V": 24.3, "PW6B95-D3(BJ)": 30.6, "PBE0-D3(BJ)": 22.5, "r²SCAN-D4": 29.2}, {"member": "Ta(N(CH3)2)5 + SiH2Cl2 → Ta(N(CH3)2)4(SiHCl2) + HN(CH3)2", "ωB97M-V": 43.8, "PW6B95-D3(BJ)": 35.6, "PBE0-D3(BJ)": 29.3, "r²SCAN-D4": 45.3}, {"member": "Ta(N(CH3)2)5 + SiH2Cl2 → Ta(N(CH3)2)4Cl + SiH2ClN(CH3)2", "note": "Its own record has doubts.", "ωB97M-V": -73.9, "PW6B95-D3(BJ)": -71.9, "PBE0-D3(BJ)": -79.2, "r²SCAN-D4": -75.3}, {"member": "Ta(N(CH3)2)5 + SiH2Cl2 → TaH(N(CH3)2)4 + SiHCl2N(CH3)2", "note": "Its own record has doubts.", "ωB97M-V": -12.7, "PW6B95-D3(BJ)": -5.5, "PBE0-D3(BJ)": -14.3, "r²SCAN-D4": -8.7}, {"member": "Ta(N(CH3)2)5 + SiH4 → Ta(N(CH3)2)4(SiH3) + HN(CH3)2", "ωB97M-V": 66.7, "PW6B95-D3(BJ)": 61.8, "PBE0-D3(BJ)": 50.6, "r²SCAN-D4": 65.1}], "agreement": {"margin": 4.0, "all methods": {"on_each_member's_sign": {"agree": 16, "disagree": 0, "too_close_to_tell": 1}, "on_each_pair's_order": {"agree": 128, "disagree": 3, "too_close_to_tell": 5}}, "PW6B95-D3(BJ) against ωB97M-V": {"on_each_member's_sign": {"agree": 16, "disagree": 0, "too_close_to_tell": 1}, "on_each_pair's_order": {"agree": 130, "disagree": 0, "too_close_to_tell": 6}, "mean_difference": 2.08, "mean_absolute_difference_as_percent_of_the_mean_size": 8.0, "mean_absolute_difference_in_changes_between_members_as_percent_of_their_mean_size": 7.5}, "PBE0-D3(BJ) against ωB97M-V": {"on_each_member's_sign": {"agree": 17, "disagree": 0}, "on_each_pair's_order": {"agree": 130, "disagree": 2, "too_close_to_tell": 4}, "mean_difference": -3.14, "mean_absolute_difference_as_percent_of_the_mean_size": 10.4, "mean_absolute_difference_in_changes_between_members_as_percent_of_their_mean_size": 13.1}, "r²SCAN-D4 against ωB97M-V": {"on_each_member's_sign": {"agree": 17, "disagree": 0}, "on_each_pair's_order": {"agree": 131, "disagree": 0, "too_close_to_tell": 5}, "mean_difference": -0.588, "mean_absolute_difference_as_percent_of_the_mean_size": 5.5, "mean_absolute_difference_in_changes_between_members_as_percent_of_their_mean_size": 7.1}}}, {"quantity": "the enthalpy of the fastest path's highest saddle over the free reactants at 298 K, in kJ/mol", "methods_and_checks": ["Single points in def2-TZVPD in PySCF, on ωB97X-D3(BJ) structures (or in a few cases ωB97X-V's) that the learned potential OrbMol-v2 proposed, with harmonic thermal terms. Each is one reaction of free molecules in the gas, which was listed by rule, and the pair may react faster in another way. Against measurements on small molecules, ωB97M-V missed three of our five marks. Its reaction enthalpies are off by 7 kJ/mol on average (8%) in 27 cases with no transition metal, which passed, and by 20 (24%) in 14 with one, which missed. Its 16 rates of abstraction are off threefold on average, which passed. Its 12 other rates are off twentyfold, and their changes between like cases by 106%, which missed. The worst are its only two of transition metals: Ti(NMe2)4 with NH3 is ten million times too slow, for no known reason, and Fe(CO)4 with H2, which changes spin, 20,000 times too fast. Its 20 activation energies are off by 7 kJ/mol (42%), which missed. In that order CCSD(T), which lacks that Ti case, is off by 6%, 16%, elevenfold, eightfold and 21%. Four more cases have no calculated rate. Nearly all the rates are of silanes and germanes, and none is of Mo, W, Ru, Rh or Ir, nor of an exchange between centres, a silylation, an addition to an oxo or a transfer of O."], "members": [{"member": "Ta(N(CH3)2)5 + AlH(CH3)2 → TaH(N(CH3)2)4 + Al(N(CH3)2)(CH3)2", "note": "Its own record has doubts.", "ωB97M-V": -128.6, "PW6B95-D3(BJ)": -131.5, "PBE0-D3(BJ)": -126.8, "r²SCAN-D4": -118.0}, {"member": "Ta(N(CH3)2)5 + BH3 → TaH(N(CH3)2)4 + BH2N(CH3)2", "note": "Its own record has doubts.", "ωB97M-V": -107.2, "PW6B95-D3(BJ)": -111.5, "PBE0-D3(BJ)": -117.1, "r²SCAN-D4": -109.8}, {"member": "Ta(N(CH3)2)5 + CH3CH(CH3)OH → Ta(CH3CH(CH3)O)(N(CH3)2)4 + HN(CH3)2", "note": "Its own record has doubts.", "ωB97M-V": -31.5, "PW6B95-D3(BJ)": -26.9, "PBE0-D3(BJ)": -23.1, "r²SCAN-D4": -30.7}, {"member": "Ta(N(CH3)2)5 + CH3OH → Ta(N(CH3)2)4(CH3O) + HN(CH3)2", "note": "Its own record has doubts.", "ωB97M-V": -23.3, "PW6B95-D3(BJ)": -20.6, "PBE0-D3(BJ)": -17.2, "r²SCAN-D4": -26.6}, {"member": "Ta(N(CH3)2)5 + H2O2 → Ta(N(CH3)2)4(OOH) + HN(CH3)2", "note": "Its own record has doubts.", "ωB97M-V": -40.5, "PW6B95-D3(BJ)": -28.7, "PBE0-D3(BJ)": -37.3, "r²SCAN-D4": -49.9}, {"member": "Ta(N(CH3)2)5 + N2H4 → Ta(N(CH3)2)4(NH2NH) + HN(CH3)2", "ωB97M-V": 17.6, "PW6B95-D3(BJ)": 22.9, "PBE0-D3(BJ)": 18.0, "r²SCAN-D4": 10.9}, {"member": "Ta(N(CH3)2)5 + Si2H6 → Ta(N(CH3)2)4(SiH3) + SiH3N(CH3)2", "ωB97M-V": 91.9, "PW6B95-D3(BJ)": 73.4, "PBE0-D3(BJ)": 91.0, "r²SCAN-D4": 98.9}, {"member": "Ta(N(CH3)2)5 + Si2H6 → TaH(N(CH3)2)4 + CH3N(CH3)SiH2SiH3", "ωB97M-V": 34.4, "PW6B95-D3(BJ)": 31.9, "PBE0-D3(BJ)": 28.8, "r²SCAN-D4": 39.8}, {"member": "Ta(N(CH3)2)5 + SiH2Cl2 → Ta(N(CH3)2)4(SiHCl2) + HN(CH3)2", "ωB97M-V": 78.5, "PW6B95-D3(BJ)": 65.9, "PBE0-D3(BJ)": 74.4, "r²SCAN-D4": 89.1}, {"member": "Ta(N(CH3)2)5 + SiH2Cl2 → Ta(N(CH3)2)4Cl + SiH2ClN(CH3)2", "note": "Its own record has doubts.", "ωB97M-V": 3.6, "PW6B95-D3(BJ)": 1.0, "PBE0-D3(BJ)": 10.7, "r²SCAN-D4": 14.6}, {"member": "Ta(N(CH3)2)5 + SiH2Cl2 → TaH(N(CH3)2)4 + SiHCl2N(CH3)2", "note": "Its own record has doubts.", "ωB97M-V": 4.9, "PW6B95-D3(BJ)": -0.4, "PBE0-D3(BJ)": 6.1, "r²SCAN-D4": 12.5}, {"member": "Ta(N(CH3)2)5 + SiH4 → Ta(N(CH3)2)4(SiH3) + HN(CH3)2", "ωB97M-V": 125.3, "PW6B95-D3(BJ)": 113.8, "PBE0-D3(BJ)": 105.0, "r²SCAN-D4": 107.6}], "agreement": {"margin": 4.0, "all methods": {"on_each_member's_sign": {"agree": 10, "disagree": 0, "too_close_to_tell": 2}, "on_each_pair's_order": {"agree": 62, "disagree": 0, "too_close_to_tell": 4}}, "PW6B95-D3(BJ) against ωB97M-V": {"on_each_member's_sign": {"agree": 10, "disagree": 0, "too_close_to_tell": 2}, "on_each_pair's_order": {"agree": 64, "disagree": 0, "too_close_to_tell": 2}, "mean_difference": -2.98, "mean_absolute_difference_as_percent_of_the_mean_size": 12.3, "mean_absolute_difference_in_changes_between_members_as_percent_of_their_mean_size": 11.1}, "PBE0-D3(BJ) against ωB97M-V": {"on_each_member's_sign": {"agree": 11, "disagree": 0, "too_close_to_tell": 1}, "on_each_pair's_order": {"agree": 65, "disagree": 0, "too_close_to_tell": 1}, "mean_difference": -1.05, "mean_absolute_difference_as_percent_of_the_mean_size": 10.0, "mean_absolute_difference_in_changes_between_members_as_percent_of_their_mean_size": 10.2}, "r²SCAN-D4 against ωB97M-V": {"on_each_member's_sign": {"agree": 11, "disagree": 0, "too_close_to_tell": 1}, "on_each_pair's_order": {"agree": 63, "disagree": 0, "too_close_to_tell": 3}, "mean_difference": 1.11, "mean_absolute_difference_as_percent_of_the_mean_size": 13.5, "mean_absolute_difference_in_changes_between_members_as_percent_of_their_mean_size": 12.0}}}]}